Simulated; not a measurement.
{"reaction": "Si(CH3)4 + Zn(C2H5)2 → Si(CH2CH3)(CH3)3 + Zn(C2H5)(CH3)", "what": "Exchange of ligands in the gas: CH3 on Si changes places with C2H5 on the Zn of Zn(C2H5)2.", "about": "One reaction of two uncharged molecules in the gas. The first is a precursor for atomic layer or chemical vapour deposition, a fragment of one or the product of its earlier exchanges, and the other a co-reactant, etchant, by-product or radical that it may meet. Such reactions run where doses overlap, and are only analogues of those on a surface. The reaction was listed by rule, so the same pair may react faster in another way, and its molecules may never have been made. Each is taken as a monomer, though some, such as BH3 and many of Al's, dimerise. Formulas show which atoms are joined, and no multiple bonds.", "method": {"program": "PySCF 2.15.1, in Gaussian basis sets with density fitting. Elements beyond Kr have scalar-relativistic core potentials, and lighter ones no relativity.", "search": "The learned potential OrbMol-v2 searched each molecule's shapes, conformers and spins. It sought the path from random guesses with the bonds half made, and by drawing the free molecules together, and followed each saddle down on both sides. Isomers of one complex are taken to interconvert freely.", "structures": "The lowest few forms of each molecule and the lowest path's saddles were relaxed in ωB97X-D3(BJ), in def2-TZVP with def2-SVP on C and H. So were that path's intermediates, and the reactants' complex and the deepest one where the potential binds them by over 34 kJ/mol, in one whole spin. That functional also gave the harmonic vibrations (by finite differences), the dipoles, the Mayer bond orders and the Hirshfeld charges, whose free atoms are spherical, spin-restricted Hartree–Fock ones.", "energies": "Single points on those structures in def2-TZVPD, with no counterpoise correction. ωB97M-V is the main method, and each molecule has the spin that is lowest in it. Open shells are unrestricted, and so is a singlet saddle, pair's complex or molecule with a partly filled d shell, where ωB97X-D3(BJ) finds that lower. Those states were tested for stability only in that functional, from which the others start. The d⁰ molecules of Cr, Ru and Os were tested too, unless a doubt says otherwise, but are taken as open shells only where all four functionals prefer that by 8 kJ/mol or more, since exact exchange favours it. Other singlet molecules are restricted and untested. r²SCAN has no exact exchange, and usually puts barriers too low. Spin–orbit coupling is left out, but for the levels of free O, OH and halogen atoms, which are from separate first-order PBE0 runs in our DFT code.", "CCSD(T)": "On restricted Hartree–Fock orbitals with a frozen core, in def2-TZVPP, plus MP2's change on going to def2-QZVPP. It isn't extrapolated to a complete basis. Transition metals' outer s and p shells, and the d shells of Ga to Br and In to I, are correlated in these valence bases with no counterpoise correction, which overbinds their saddles and complexes (by up to 26 kJ/mol, or 39%, in a few tests in MP2).", "thermal_terms": "Ideal gases at 1 bar, of rigid rotors with unscaled harmonic vibrations, each in one conformer. The entropy of modes under about 100 cm⁻¹ is damped by Grimme's formula. All the methods share these terms.", "rates": "Transition-state theory from the free reactants over each saddle, with Eckart's tunnelling. That is in series with their meeting, as hard spheres 5 Å across, and with the products' parting, by detailed balance with such a meeting (or for a single product, with its falling apart at kT/h). They're forward rates, in the limit of high pressure, with any complex in a steady state. An error of 10 kJ/mol changes one eightfold at 300 °C. The shared entropies' error can be tenfold too, and isn't in the spread."}, "known_errors": ["Against measurements on small molecules, ωB97M-V missed three of our five marks. Its reaction enthalpies are off by 7 kJ/mol on average (8%) in 27 cases with no transition metal, which passed, and by 20 (24%) in 14 with one, which missed. Its 16 rates of abstraction are off threefold on average, which passed. Its 12 other rates are off twentyfold, and their changes between like cases by 106%, which missed. The worst are its only two of transition metals: Ti(NMe2)4 with NH3 is ten million times too slow, for no known reason, and Fe(CO)4 with H2, which changes spin, 20,000 times too fast. Its 20 activation energies are off by 7 kJ/mol (42%), which missed. In that order CCSD(T), which lacks that Ti case, is off by 6%, 16%, elevenfold, eightfold and 21%. Four more cases have no calculated rate. Nearly all the rates are of silanes and germanes, and none is of Mo, W, Ru, Rh or Ir, nor of an exchange between centres, a silylation, an addition to an oxo or a transfer of O.", "In 47 random cases with a rate, most of them small, a separate search from other random starts gave one over ten times higher in 1 (2%), by 300,000 times, and over ten times lower in 2.", "DFT refines only the potential's lowest saddle for a stage, unless that fails. "], "molecules": {"Si(CH3)4": {"spin": "singlet", "reacting_bonds": ["Si–C 1.88 Å, order 1.12"], "charges_e": ["Si +0.39"], "dipole_D": 0.0, "symmetry_number": 12}, "Zn(C2H5)2": {"spin": "singlet", "reacting_bonds": ["Zn–C 1.96 Å, order 0.97"], "charges_e": ["Zn +0.48"], "dipole_D": 0.13, "symmetry_number": 2}, "Si(CH2CH3)(CH3)3": {"spin": "singlet", "reacting_bonds": ["Si–C 1.88 Å, order 1.07"], "charges_e": ["Si +0.38"], "dipole_D": 0.05, "symmetry_number": 1}, "Zn(C2H5)(CH3)": {"spin": "singlet", "reacting_bonds": ["Zn–C 1.94 Å, order 1.01"], "charges_e": ["Zn +0.48"], "dipole_D": 0.09, "symmetry_number": 1}}, "reaction_enthalpy_at_298_K_kJ_mol": {"ωB97M-V": -9.8, "PW6B95-D3(BJ)": -8.6, "PBE0-D3(BJ)": -8.7, "r²SCAN-D4": -7.7, "CCSD(T)": -7.6, "range": "2.2 kJ/mol, 26% of their mean size", "signs": "agree"}, "of_which_zero_point_kJ_mol": -0.6, "reaction_entropy_at_298_K_J_mol_K": 23.3, "ωB97M-V_reaction_free_energy_at_1_bar_kJ_mol": {"100 °C": -18.3, "200 °C": -20.4, "300 °C": -22.4, "400 °C": -24.4}, "paths": [{"whole_spin": "singlet", "tries": 176, "path": "The lowest found. A lower one may exist.", "stages": [{"saddle_between": "the reactants' complex and the products' complex, by descents on the potential, whose saddle is like this one", "imaginary_mode_cm-1": "253i", "enthalpy_over_the_free_reactants_at_298_K_kJ_mol": {"ωB97M-V": 205.1, "PW6B95-D3(BJ)": 200.2, "PBE0-D3(BJ)": 201.2, "r²SCAN-D4": 194.6, "range": "10.5 kJ/mol, 5% of their mean size", "signs": "agree"}, "of_which_zero_point_kJ_mol": 5.6, "entropy_at_298_K_J_mol_K": -188.4, "parting": ["Si–C 2.33 Å, order 0.42", "Zn–C 2.16 Å, order 0.42"], "forming": ["Si–C 2.28 Å, order 0.51", "Zn–C 2.08 Å, order 0.67"], "other_bonds_between_the_two": ["Si–Zn 2.48 Å, order 0.27"], "charge_on_the_first_reactants_atoms_e": -0.09, "structure_Å": "C 0.00 0.00 0.00; H 0.40 0.41 -0.94; H -1.06 0.26 0.08; H 0.06 -1.10 -0.08; Si 1.04 0.58 1.48; C 2.73 0.50 0.60; H 2.66 1.14 -0.30; H 3.57 0.85 1.20; H 2.96 -0.52 0.25; C 2.26 -0.43 3.20; H 3.17 -0.92 2.82; H 2.07 -0.80 4.23; H 2.47 0.64 3.34; C 0.92 2.39 1.99; H 1.87 2.90 1.80; H 0.14 2.88 1.39; H 0.66 2.53 3.05; Zn 0.55 -1.51 2.72; C -0.83 0.15 2.73; H -1.61 -0.58 2.42; H -1.17 1.09 2.28; C -0.81 0.29 4.26; H -0.60 -0.67 4.77; H -0.05 1.01 4.59; H -1.78 0.63 4.66; C -0.10 -3.36 2.73; H 0.22 -3.85 3.67; H 0.42 -3.93 1.93; C -1.62 -3.48 2.55; H -2.16 -2.95 3.35; H -1.97 -4.53 2.56; H -1.95 -3.04 1.60"}]}], "rates": {"°C": [100, 200, 300, 400], "log10_rate_constant_cm3_per_molecule_and_s": {"ωB97M-V": [-45.0, -38.8, -34.7, -31.8], "PW6B95-D3(BJ)": [-44.3, -38.3, -34.3, -31.4], "PBE0-D3(BJ)": [-44.5, -38.4, -34.4, -31.5], "r²SCAN-D4": [-43.5, -37.6, -33.8, -31.0], "range": [1.5, 1.2, 0.9, 0.8]}, "ωB97M-V_log10_chance_per_collision": [-35.5, -29.3, -25.3, -22.4], "ωB97M-V_limited_at_300_°C_by": "a saddle", "ωB97M-V_tunnelling_factor_at_the_highest_saddle": [1.0, 1.0, 1.0, 1.0]}, "run_times": ["search over shapes, conformers and spins, with the learned potential OrbMol-v2, 4 runs (12 to 20 atoms): 16 to 44 s each on 4 vCPUs (AMD EPYC, Intel Xeon).", "ωB97X-D3(BJ) relaxations and vibrations, and single points in four functionals, in PySCF, 3 runs (15 to 20 atoms): 282 to 478 s each on 8 vCPUs (AMD EPYC).", "ωB97X-D3(BJ) relaxations and vibrations, and single points in four functionals, in PySCF (12 atoms): 303 s on 4 vCPUs (Intel Xeon).", "search for a reaction's path, with the learned potential OrbMol-v2, 2 runs (32 atoms): 821 to 1,890 s each on 16 vCPUs (AMD EPYC, Intel Xeon).", "ωB97X-D3(BJ) saddle search and vibrations, and single points in four functionals, in PySCF (32 atoms): 2,878 s on 16 vCPUs (AMD EPYC).", "CCSD(T) in a triple-zeta basis, and MP2 in that and a quadruple-zeta one, in PySCF, 3 runs (15 to 20 atoms): 1,135 to 1,953 s each on 16 vCPUs (AMD EPYC).", "CCSD(T) in a triple-zeta basis, and MP2 in that and a quadruple-zeta one, in PySCF (12 atoms): 575 s on 8 vCPUs (AMD EPYC)."]}